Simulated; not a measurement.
{"material": "Pnma Ru₂Si(001) on Pm-3m SrTiO₃(110)", "family": "metals on semiconductors and insulators", "design": {"substrate": "SrTiO3", "film": "Ru2Si", "fit": 1}, "method": "One abrupt interface between two stoichiometric slabs in vacuum, at 0 K, with the film strained to the substrate. Indices are on the axes of each space group's standard setting. Each crystal was relaxed beforehand in r²SCAN+rVV10 in VASP. The learned potential PET-MAD ranked its faces and endings, and with D3 chose the arrangement, and but for magnetic metals and some other magnets set the film's thinning and inner displacements and each slab's far face, which DFT holds as they are. r²SCAN+rVV10 in our DFT code (PAW, 480 eV, dipole correction) relaxed up to 6 Å on each side of the interface, and the same atoms of each slab alone, for up to three pairs of endings. The values are those of the pair with the highest work of separation less the cost of its two cuts, which is the potential's less what the bare slabs gain in DFT. Band edges are those of the unstrained bulk crystals in HSE06, plus any spin–orbit shift from r²SCAN in VASP, lined up by the atoms' potentials in each slab's middle, and followed to the interface along any field there.", "check_against_measurements": {"summary": "The barriers were compared with published measurements on 249 pairs, whatever face was measured and with a pair's two barriers related by its measured gap, and were 0.45 eV off for electrons and 0.53 for holes (root mean square), with the largest misses on wide gaps. Their differences between two substrates under one metal beat predicting none, though for electrons only narrowly without the gaps of over 5 eV, but those between two metals on one substrate didn't: they were 0.44 eV off against 0.38, though 70% of those measured at 0.2 eV or more had the right sign. The works were compared with those of 62 pairs, mostly from liquid drops on ceramics or glass and then raised by 28% (the median by which the solid metals' calculated surface energies exceed their liquids' measured surface tensions), and were 0.76 J/m² too high on average, most of all on nitrides, SiC and diamond, and their differences were worse than predicting none (1.04 against 0.54 J/m²). The dipole is unchecked. Where two metals' barriers were calculated to differ by 0.65 eV or more, the measured difference was typically a third of that, so a ranking of metals is the calculation's, and may not hold in real contacts. The 25 electron barriers that were calculated at 0.6 eV or less, with 1.5 eV or more for holes, were 0.5 eV too low on average. About a fifth of the library was added after this comparison: most of its magnets, ordered alloys and semimetals, every crystal of over 24 atoms, and those with Pr, Nd or a noble gas. Eleven electron barriers with those metals, seven of them Cr's, were then 0.77 eV off, or 0.43 without Cr on BN, which was 2.2 eV too low. Three more were stopped unfinished.", "properties": {"electron barrier": {"bar": "missed, with an error in a change of substrate of 0.63 eV, against a bar of 0.40 and 1.31 for predicting no change", "least_change_taken_as_resolved": "0.65 eV"}, "hole barrier": {"bar": "missed, with an error in a change of substrate of 0.80 eV, against a bar of 0.40 and 1.71 for predicting no change", "least_change_taken_as_resolved": "0.8 eV"}}, "failed": {"a barrier's change between two metals on one substrate": "an error of 0.44 eV, against a bar of 0.40 and 0.38 for predicting no change", "work of separation": "an error in a change of 1.04 J/m², against a bar of 0.45 and 0.54 for predicting no change"}}, "known_limit": "Against measurements of liquid metals on crystals with a gap, this method's works of separation did worse than predicting no change. They are those of ideal, clean faces, and can be many times the measured ones, above all on diamond, SiC and nitrides.", "warnings": ["Nothing tests how far the two crystals would react in time, or whether this interface could be grown. Other faces, endings or oxygen contents can give very different values."], "caution": "Some of these results are doubtful; see the notes after them.", "substrate": {"formula": "SrTiO3", "space_group": "Pm-3m", "lattice_lengths_A": [3.902, 3.902, 3.902], "face": "(110)", "cells_in_the_ending": 1, "outer_planes_before_relaxing": "O, SrTiO at 1.4 Å, O₂ at 2.8 Å (the cut goes through a plane of O₂, and leaves it partly filled, with O)", "on_the_relaxed_bare_face": "each element's outermost atom lies at a depth of 0.0 Å for O, 1.0 Å for Ti and 1.0 Å for Sr", "hse06_gap_eV": 3.34, "r2scan_rvv10_gap_without_spin_orbit_coupling_eV": 2.27, "spin_orbit_coupling_included": true, "bare_ionisation_energy_eV": 7.16, "bare_electron_affinity_eV": 3.82}, "film": {"formula": "Ru2Si", "space_group": "Pnma", "lattice_lengths_A": [5.26, 4.004, 7.383], "face": "(001)", "cells_in_the_ending": 1, "outer_planes_before_relaxing": "RuSi, Ru at 1.1 Å, Ru at 1.6 Å, RuSi at 2.6 Å", "on_the_relaxed_bare_face": "each element's outermost atom lies at a depth of 0.0 Å for Ru and 0.2 Å for Si", "note": "The lattice lengths are the unstrained crystal's, and the bare levels the strained film's.", "bare_work_function_eV": 4.61}, "fit": "1 cell of Ru₂Si(001) on 1 of SrTiO₃(110), with [010] along [001], in 21.5 Å² and 59 atoms; the film is strained by +4.9% and −2.5% in the plane and −0.8% along its normal", "values": {"electron_barrier_eV": 0.29, "hole_barrier_eV": 3.05, "work_of_separation_J_per_m2": 1.79, "shortest_distance_across_A": 1.67, "interface_dipole_eV": 0.5}, "standard_errors": {"electron_barrier_eV": 0.2, "hole_barrier_eV": 0.2, "interface_dipole_eV": 0.2}, "definitions": {"electron_barrier_eV": "The substrate's conduction edge less the Fermi level.", "hole_barrier_eV": "The Fermi level less the substrate's valence edge.", "work_of_separation_J_per_m2": "The energy to part the interface into two relaxed slabs, with the film still strained.", "shortest_distance_across_A": "The shortest distance between an atom of the substrate and one of the film.", "interface_dipole_eV": "How far joining raises the film's levels against the substrate's, from where a common vacuum level puts them.", "standard_errors": "Rough allowances for tied endings, a field in a slab, charge in r²SCAN's bands or a semimetal's gap on the k-mesh. They aren't statistical, and leave out the method's own error."}, "search": ["the learned potential PET-MAD, with D3's dispersion, relaxed 32 placings, and has a work of separation of 1.98 J/m² for this one", "SrTiO₃ ends, before relaxing and in one cell of its face, in O, SrTiO at 1.4 Å, O₂ at 2.8 Å (the cut goes through a plane of O₂, and leaves it partly filled, with O)", "Ru₂Si ends, before relaxing and in one cell of its face, in RuSi, Ru at 1.1 Å, Ru at 1.6 Å, RuSi at 2.6 Å"], "other_endings": [], "bonding": "shortest distance across 1.67 Å (Si–O, the film's atom first); contacts within 1.17 times their covalent radii and 0.7 Å of both atoms' shortest: Si–O 4.6 per nm² at 1.67 Å, Ru–Ti 4.6 per nm² at 2.82 Å, Ru–Sr 4.6 per nm² at 3.55 Å", "structure": {"cell_A": [[3.902, 0.0, 0.0], [0.0, 5.518, 0.0], [0.0, 0.0, 48.0]], "symbols": "O Sr Ti O O O Sr Ti O O O Sr Ti O O O Sr Ti O O O Sr Ti O O O Sr Ti O O O Sr Ti O O Ru Si Ru Ru Si Ru Ru Si Ru Ru Si Ru Ru Si Ru Ru Si Ru Ru Si Ru Ru Si Ru", "substrate_atoms": 35, "positions_from_the_learned_potential_A": [[1.95, 4.44, 7.34], [0.0, 0.07, 8.42], [1.95, 3.03, 8.37], [0.0, 2.6, 8.25], [1.95, 1.2, 9.66], [1.95, 3.96, 9.92], [0.0, 2.79, 11.19], [1.95, 0.07, 11.15], [0.0, 5.5, 11.15], [1.95, 4.14, 12.54], [1.95, 1.38, 12.54], [0.0, 0.0, 13.92], [1.95, 2.76, 13.92], [0.0, 2.76, 13.92], [1.95, 1.38, 15.3], [1.95, 4.14, 15.3], [0.0, 2.76, 16.68], [1.95, 0.0, 16.68], [0.0, 0.0, 16.68], [1.95, 4.14, 18.06], [1.95, 1.38, 18.06], [0.0, 0.0, 19.44], [1.95, 2.76, 19.44], [0.0, 2.76, 19.44], [1.95, 1.44, 20.89], [1.95, 4.2, 20.78], [3.88, 2.74, 22.17], [1.94, 5.49, 22.19], [0.01, 0.02, 22.21], [1.96, 4.03, 23.46], [1.96, 1.27, 23.73], [3.89, 5.5, 24.89], [1.86, 2.75, 24.93], [0.02, 2.69, 24.94], [1.95, 4.46, 26.02], [0.0, 4.47, 40.66], [3.9, 1.99, 40.48], [1.96, 0.25, 39.87], [1.95, 2.93, 39.31], [0.0, 4.21, 38.39], [0.0, 1.22, 38.18], [1.95, 4.96, 37.3], [1.96, 1.91, 36.98], [0.01, 3.18, 36.19], [0.0, 0.44, 35.6], [1.96, 4.65, 34.84], [1.95, 2.2, 34.55], [0.0, 3.96, 33.61], [0.0, 1.5, 33.31], [1.95, 0.21, 32.56], [1.96, 2.99, 31.97], [0.01, 4.26, 31.16], [0.0, 1.2, 30.89], [1.96, 4.96, 29.94], [1.95, 1.95, 29.8], [0.0, 3.21, 28.87], [0.01, 0.43, 28.34], [1.96, 4.03, 27.62], [1.96, 1.55, 27.48]], "relaxed_positions_A": [[1.95, 4.44, 7.34], [0.0, 0.07, 8.42], [1.95, 3.03, 8.37], [0.0, 2.6, 8.25], [1.95, 1.2, 9.66], [1.95, 3.96, 9.92], [0.0, 2.79, 11.19], [1.95, 0.07, 11.15], [0.0, 5.5, 11.15], [1.95, 4.14, 12.54], [1.95, 1.38, 12.54], [0.0, 0.0, 13.92], [1.95, 2.76, 13.92], [0.0, 2.76, 13.92], [1.95, 1.38, 15.3], [1.95, 4.14, 15.3], [0.0, 2.76, 16.68], [1.95, 0.0, 16.68], [0.0, 0.0, 16.68], [1.95, 4.14, 18.06], [1.95, 1.38, 18.06], [0.0, 0.0, 19.44], [1.95, 2.76, 19.44], [0.0, 2.76, 19.44], [1.96, 1.44, 20.87], [1.96, 4.2, 20.76], [3.88, 2.74, 22.18], [1.93, 5.5, 22.19], [0.01, 0.01, 22.19], [1.97, 4.04, 23.46], [1.96, 1.27, 23.7], [3.88, 5.49, 24.86], [1.86, 2.76, 24.95], [0.02, 2.67, 24.95], [1.94, 4.49, 26.01], [0.01, 4.44, 40.69], [3.91, 1.95, 40.52], [1.97, 0.21, 39.9], [1.96, 2.9, 39.34], [0.01, 4.18, 38.42], [0.01, 1.18, 38.22], [1.96, 4.92, 37.33], [1.96, 1.87, 37.02], [0.01, 3.14, 36.23], [0.01, 0.4, 35.63], [1.96, 4.62, 34.87], [1.96, 2.16, 34.58], [0.01, 3.92, 33.65], [0.01, 1.47, 33.35], [1.96, 0.17, 32.59], [1.96, 2.96, 32.0], [0.01, 4.22, 31.21], [0.01, 1.14, 30.9], [1.96, 4.9, 29.98], [1.96, 1.92, 29.82], [0.01, 3.17, 28.88], [0.01, 0.32, 28.39], [1.96, 4.07, 27.63], [1.96, 1.54, 27.48]], "largest_force_eV_per_A": 0.031}, "notes_on_the_results": {"warnings": ["SrTiO₃'s bare levels, and so the dipole, are those of its partly filled plane, and may be far from a real surface's. So may the line-up, where the crystals hardly bond.", "The Fermi level has reached r²SCAN's own conduction band, whose carriers hold it back, so the barriers are less sure. The edges are read just behind the relaxed atoms."]}, "run_times": ["structure search with the learned potential PET-MAD and D3 (59 atoms): 168 s on 16 vCPUs (AMD EPYC).", "r²SCAN+rVV10 potentials and edges of a bulk crystal in our DFT code (5 atoms): 4 s on 16 vCPUs (AMD EPYC).", "HSE06 band edges of a bulk crystal in our DFT code (5 atoms): 5 s on 16 vCPUs (Intel Xeon).", "r²SCAN+rVV10 relaxation of a slab in our DFT code, 3 runs (24 to 59 atoms): 64 to 300 s each on 16 vCPUs (Intel Xeon).", "r²SCAN+rVV10 single point of a slab in our DFT code, 3 runs (24 to 59 atoms): 39 to 253 s each on 16 vCPUs (Intel Xeon)."]}